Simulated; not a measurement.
{"material": "Pm-3m ScAl₃(111) on P2₁ HfZrO₄(102) [ferroelectric hafnia (210)]", "family": "metals on semiconductors and insulators", "design": {"substrate": "HfZrO4 P2_1", "film": "ScAl3", "fit": 1}, "method": "One abrupt interface between two stoichiometric slabs in vacuum, at 0 K, with the film strained to the substrate. Indices are on the axes of each space group's standard setting. Each crystal was relaxed beforehand in r²SCAN+rVV10 in VASP. The learned potential PET-MAD ranked its faces and endings, and with D3 chose the arrangement, and but for magnetic metals and some other magnets set the film's thinning and inner displacements and each slab's far face, which DFT holds as they are. r²SCAN+rVV10 in our DFT code (PAW, 480 eV, dipole correction) relaxed up to 6 Å on each side of the interface, and the same atoms of each slab alone, for up to three pairs of endings. The values are those of the pair with the highest work of separation less the cost of its two cuts, which is the potential's less what the bare slabs gain in DFT. Band edges are those of the unstrained bulk crystals in HSE06, plus any spin–orbit shift from r²SCAN in VASP, lined up by the atoms' potentials in each slab's middle, and followed to the interface along any field there.", "check_against_measurements": {"summary": "The barriers were compared with published measurements on 249 pairs, whatever face was measured and with a pair's two barriers related by its measured gap, and were 0.45 eV off for electrons and 0.53 for holes (root mean square), with the largest misses on wide gaps. Their differences between two substrates under one metal beat predicting none, though for electrons only narrowly without the gaps of over 5 eV, but those between two metals on one substrate didn't: they were 0.44 eV off against 0.38, though 70% of those measured at 0.2 eV or more had the right sign. The works were compared with those of 62 pairs, mostly from liquid drops on ceramics or glass and then raised by 28% (the median by which the solid metals' calculated surface energies exceed their liquids' measured surface tensions), and were 0.76 J/m² too high on average, most of all on nitrides, SiC and diamond, and their differences were worse than predicting none (1.04 against 0.54 J/m²). The dipole is unchecked. Where two metals' barriers were calculated to differ by 0.65 eV or more, the measured difference was typically a third of that, so a ranking of metals is the calculation's, and may not hold in real contacts. The 25 electron barriers that were calculated at 0.6 eV or less, with 1.5 eV or more for holes, were 0.5 eV too low on average. About a fifth of the library was added after this comparison: most of its magnets, ordered alloys and semimetals, every crystal of over 24 atoms, and those with Pr, Nd or a noble gas. Eleven electron barriers with those metals, seven of them Cr's, were then 0.77 eV off, or 0.43 without Cr on BN, which was 2.2 eV too low. Three more were stopped unfinished.", "properties": {"electron barrier": {"bar": "missed, with an error in a change of substrate of 0.63 eV, against a bar of 0.40 and 1.31 for predicting no change", "least_change_taken_as_resolved": "0.65 eV"}, "hole barrier": {"bar": "missed, with an error in a change of substrate of 0.80 eV, against a bar of 0.40 and 1.71 for predicting no change", "least_change_taken_as_resolved": "0.8 eV"}}, "failed": {"a barrier's change between two metals on one substrate": "an error of 0.44 eV, against a bar of 0.40 and 0.38 for predicting no change", "work of separation": "an error in a change of 1.04 J/m², against a bar of 0.45 and 0.54 for predicting no change"}}, "known_limit": "Against measurements of liquid metals on crystals with a gap, this method's works of separation did worse than predicting no change. They are those of ideal, clean faces, and can be many times the measured ones, above all on diamond, SiC and nitrides.", "warnings": ["HfZrO₄ is a small ordered cell, which stands for a crystal whose mixed atoms are usually disordered. Its gap and band edges may differ from a random one's by a few tenths of an eV.", "Nothing tests how far the two crystals would react in time, or whether this interface could be grown. Other faces, endings or oxygen contents can give very different values."], "substrate": {"formula": "HfZrO4", "space_group": "P2_1", "lattice_lengths_A": [5.039, 5.06, 5.247], "face": "(102)", "cells_in_the_ending": 1, "outer_planes_before_relaxing": "ZrO, HfO₂ at 0.4 Å, O₃ at 0.9 Å, HfO at 1.3 Å", "on_the_relaxed_bare_face": "each element's outermost atom lies at a depth of 0.0 Å for O, 0.7 Å for Hf and 0.8 Å for Zr", "hse06_gap_eV": 5.72, "r2scan_rvv10_gap_without_spin_orbit_coupling_eV": 4.6, "spin_orbit_coupling_included": true, "bare_ionisation_energy_eV": 7.65, "bare_electron_affinity_eV": 1.93}, "film": {"formula": "ScAl3", "space_group": "Pm-3m", "lattice_lengths_A": [4.079, 4.079, 4.079], "face": "(111)", "cells_in_the_ending": 1, "outer_planes_before_relaxing": "ScAl₃, ScAl₃ at 2.4 Å", "on_the_relaxed_bare_face": "each element's outermost atom lies at a depth of 0.0 Å for Al and 0.2 Å for Sc", "note": "The lattice lengths are the unstrained crystal's, and the bare levels the strained film's.", "bare_work_function_eV": 4.4}, "fit": "4 cells of ScAl₃(111) on 2 of HfZrO₄(102), with [1-21] along [010], in 115.0 Å² and 272 atoms; the film is strained by +1.3% and −1.5% in the plane and +0.3% along its normal", "values": {"electron_barrier_eV": 1.53, "hole_barrier_eV": 4.19, "work_of_separation_J_per_m2": 1.35, "shortest_distance_across_A": 1.88, "interface_dipole_eV": 0.94}, "standard_errors": {}, "definitions": {"electron_barrier_eV": "The substrate's conduction edge less the Fermi level.", "hole_barrier_eV": "The Fermi level less the substrate's valence edge.", "work_of_separation_J_per_m2": "The energy to part the interface into two relaxed slabs, with the film still strained.", "shortest_distance_across_A": "The shortest distance between an atom of the substrate and one of the film.", "interface_dipole_eV": "How far joining raises the film's levels against the substrate's, from where a common vacuum level puts them."}, "search": ["the learned potential PET-MAD, with D3's dispersion, relaxed 32 placings, and has a work of separation of 1.54 J/m² for this one", "HfZrO₄ ends, before relaxing and in one cell of its face, in ZrO, HfO₂ at 0.4 Å, O₃ at 0.9 Å, HfO at 1.3 Å", "ScAl₃ ends, before relaxing and in one cell of its face, in ScAl₃, ScAl₃ at 2.4 Å", "HfZrO₄'s indices are on its ordered cell's axes, and its (102) is the (210) face of its parent ferroelectric hafnia"], "other_endings": [], "bonding": "shortest distance across 1.88 Å (Al–O, the film's atom first); contacts within 1.17 times their covalent radii and 0.7 Å of both atoms' shortest: Al–O 1.7 per nm² at 1.88–1.91 Å, Sc–O 4.3 per nm² at 2.06–2.48 Å, Al–Zr 2.6 per nm² at 2.95–3.35 Å, Al–Hf 2.6 per nm² at 2.97–3.24 Å", "structure": {"cell_A": [[10.121, 0.0, 0.0], [0.0, 11.364, 0.0], [0.0, 0.0, 43.2]], "symbols": "O Zr Hf O O O O O O Hf Zr O O Zr Hf O O O O O O Hf Zr O O Zr Hf O O O O O O Hf Zr O O Zr Hf O O O O O O Hf Zr O O Zr Hf O O O O O O Hf Zr O O Zr Hf O O O O O O Hf Zr O O Zr Hf O O O O O O Hf Zr O O Zr Hf O O O O O O Hf Zr O O Zr Hf O O O O O O Hf Zr O O Zr Hf O O O O O O Hf Zr O O Zr Hf O O O O O O Hf Zr O O Zr Hf O O O O O O Hf Zr O O Zr Hf O O O O O O Hf Zr O O Zr Hf O O O O O O Hf Zr O O Zr Hf O O O O O O Hf Zr O O Zr Hf O O O O O O Hf Zr O Sc Al Al Al Sc Al Al Al Sc Al Al Al Sc Al Al Al Sc Al Al Al Sc Al Al Al Sc Al Al Al Sc Al Al Al Sc Al Al Al Sc Al Al Al Sc Al Al Al Sc Al Al Al Sc Al Al Al Sc Al Al Al Sc Al Al Al Sc Al Al Al Sc Al Al Al Sc Al Al Al Sc Al Al Al Sc Al Al Al", "substrate_atoms": 192, "positions_from_the_learned_potential_A": [[4.17, 6.34, 6.76], [2.98, 5.01, 7.58], [4.89, 10.66, 7.45], [3.86, 0.82, 6.79], [3.68, 9.04, 7.55], [1.1, 8.94, 7.73], [4.1, 3.39, 7.75], [1.58, 3.36, 7.83], [1.57, 0.05, 8.15], [2.76, 1.75, 8.18], [4.93, 7.43, 8.28], [1.62, 6.2, 8.49], [4.12, 10.9, 9.25], [2.41, 9.54, 9.17], [5.24, 3.65, 9.44], [4.08, 5.52, 9.3], [3.9, 2.05, 9.87], [1.35, 1.99, 10.08], [3.73, 8.04, 10.0], [1.19, 8.0, 10.19], [1.83, 4.45, 10.49], [2.45, 6.37, 10.52], [5.1, 0.49, 10.84], [1.76, 10.67, 10.81], [4.41, 3.86, 11.51], [2.59, 2.76, 11.6], [5.04, 8.24, 11.86], [4.31, 10.13, 11.87], [3.78, 6.53, 12.17], [1.25, 6.46, 12.32], [3.78, 1.19, 12.37], [1.25, 1.12, 12.53], [1.8, 8.88, 12.8], [2.52, 10.78, 12.82], [5.04, 4.94, 13.11], [1.83, 3.84, 13.14], [4.36, 8.28, 13.88], [2.51, 7.18, 13.91], [5.05, 1.33, 14.2], [4.34, 3.24, 14.22], [3.78, 11.0, 14.49], [1.25, 10.93, 14.65], [3.78, 5.66, 14.7], [1.25, 5.59, 14.85], [1.8, 1.99, 15.13], [2.52, 3.89, 15.15], [5.04, 9.41, 15.44], [1.83, 8.31, 15.47], [4.36, 1.39, 16.21], [2.51, 0.29, 16.23], [5.05, 5.8, 16.52], [4.34, 7.71, 16.55], [3.78, 4.1, 16.82], [1.25, 4.03, 16.98], [3.78, 10.13, 17.03], [1.25, 10.06, 17.18], [1.8, 6.46, 17.45], [2.52, 8.36, 17.48], [5.04, 2.51, 17.77], [1.83, 1.41, 17.79], [4.36, 5.86, 18.54], [2.51, 4.76, 18.56], [5.05, 10.27, 18.85], [4.34, 0.81, 18.87], [3.78, 8.57, 19.15], [1.25, 8.5, 19.3], [3.78, 3.24, 19.35], [1.26, 3.18, 19.55], [1.76, 10.94, 19.84], [2.52, 1.46, 19.78], [5.1, 6.92, 20.07], [1.82, 5.82, 20.16], [4.28, 10.39, 20.9], [2.55, 9.21, 20.83], [4.99, 3.34, 21.18], [4.3, 5.22, 21.15], [3.74, 1.7, 21.46], [1.21, 1.65, 21.63], [3.88, 7.71, 21.62], [1.35, 7.64, 21.75], [1.54, 4.16, 22.38], [2.63, 5.99, 22.15], [5.0, 0.1, 22.47], [1.61, 10.12, 22.45], [4.14, 3.46, 23.2], [2.4, 2.28, 23.28], [5.19, 7.9, 23.5], [4.17, 9.64, 23.59], [4.06, 6.25, 23.71], [1.52, 6.34, 23.89], [3.7, 0.78, 23.87], [1.2, 0.72, 24.08], [1.36, 8.9, 24.87], [2.47, 10.51, 24.3], [5.28, 4.65, 24.3], [1.66, 3.36, 24.89], [9.23, 6.34, 6.76], [8.04, 5.01, 7.58], [9.96, 10.66, 7.45], [8.92, 0.82, 6.79], [8.74, 9.04, 7.55], [6.16, 8.94, 7.73], [9.16, 3.39, 7.75], [6.65, 3.36, 7.83], [6.63, 0.05, 8.15], [7.82, 1.75, 8.18], [9.99, 7.43, 8.28], [6.68, 6.2, 8.49], [9.18, 10.9, 9.25], [7.47, 9.54, 9.17], [0.18, 3.65, 9.44], [9.14, 5.52, 9.3], [8.96, 2.05, 9.87], [6.41, 1.99, 10.08], [8.79, 8.04, 10.0], [6.25, 8.0, 10.19], [6.89, 4.45, 10.49], [7.51, 6.37, 10.52], [0.04, 0.49, 10.84], [6.82, 10.67, 10.81], [9.47, 3.86, 11.51], [7.65, 2.76, 11.6], [10.1, 8.24, 11.86], [9.37, 10.13, 11.87], [8.84, 6.53, 12.17], [6.31, 6.46, 12.32], [8.84, 1.19, 12.37], [6.31, 1.12, 12.53], [6.87, 8.88, 12.8], [7.58, 10.78, 12.82], [10.1, 4.94, 13.11], [6.89, 3.84, 13.14], [9.42, 8.28, 13.88], [7.57, 7.18, 13.91], [10.11, 1.33, 14.2], [9.4, 3.24, 14.22], [8.84, 11.0, 14.49], [6.31, 10.93, 14.65], [8.84, 5.66, 14.7], [6.31, 5.59, 14.85], [6.87, 1.99, 15.13], [7.58, 3.89, 15.15], [10.1, 9.41, 15.44], [6.89, 8.31, 15.47], [9.42, 1.39, 16.21], [7.57, 0.29, 16.23], [10.11, 5.8, 16.52], [9.4, 7.71, 16.55], [8.84, 4.1, 16.82], [6.31, 4.03, 16.98], [8.84, 10.13, 17.03], [6.31, 10.06, 17.18], [6.87, 6.46, 17.45], [7.58, 8.36, 17.48], [10.1, 2.51, 17.77], [6.89, 1.41, 17.79], [9.42, 5.86, 18.54], [7.57, 4.76, 18.56], [10.11, 10.27, 18.85], [9.4, 0.81, 18.87], [8.84, 8.57, 19.15], [6.31, 8.5, 19.3], [8.84, 3.24, 19.35], [6.33, 3.14, 19.59], [6.8, 10.94, 19.88], [7.59, 1.44, 19.79], [0.01, 6.96, 20.05], [6.91, 5.82, 20.2], [9.31, 10.39, 20.86], [7.6, 9.19, 20.86], [10.06, 3.37, 21.15], [9.35, 5.26, 21.2], [8.79, 1.76, 21.48], [6.28, 1.64, 21.81], [8.91, 7.72, 21.6], [6.41, 7.57, 21.93], [6.58, 4.2, 22.51], [7.73, 5.96, 22.27], [10.07, 0.14, 22.41], [6.65, 10.12, 22.51], [9.17, 3.56, 23.24], [7.53, 2.29, 23.36], [0.22, 7.96, 23.4], [9.25, 9.65, 23.49], [9.09, 6.4, 23.8], [6.53, 6.28, 24.28], [8.72, 0.73, 23.81], [6.31, 0.62, 24.41], [6.5, 8.76, 25.05], [7.59, 10.38, 24.31], [0.32, 4.79, 24.24], [6.69, 3.2, 25.05], [3.06, 0.73, 36.36], [5.57, 4.98, 36.44], [3.09, 3.57, 36.42], [5.58, 2.17, 36.44], [6.45, 0.73, 33.97], [3.92, 2.16, 34.04], [6.43, 3.57, 34.03], [3.92, 10.67, 34.04], [4.77, 3.57, 31.65], [2.24, 10.68, 31.66], [4.77, 0.73, 31.65], [2.24, 2.15, 31.65], [3.07, 0.75, 29.38], [5.65, 5.04, 29.24], [3.11, 3.58, 29.3], [5.63, 2.17, 29.22], [6.43, 0.88, 26.55], [3.97, 2.2, 27.05], [6.56, 3.7, 26.84], [3.89, 10.68, 26.99], [3.06, 6.41, 36.36], [5.57, 10.66, 36.44], [3.09, 9.25, 36.42], [5.58, 7.85, 36.44], [6.45, 6.41, 33.97], [3.92, 7.84, 34.04], [6.43, 9.25, 34.03], [3.92, 4.99, 34.04], [4.77, 9.25, 31.65], [2.24, 4.99, 31.66], [4.77, 6.41, 31.65], [2.24, 7.83, 31.65], [3.08, 6.41, 29.36], [5.61, 10.72, 29.24], [3.09, 9.26, 29.27], [5.61, 7.85, 29.17], [6.58, 6.61, 26.44], [3.93, 7.83, 26.99], [6.32, 9.38, 26.83], [4.07, 5.04, 26.98], [8.12, 3.57, 36.36], [0.51, 7.82, 36.44], [8.15, 6.41, 36.42], [0.52, 5.01, 36.44], [1.39, 3.57, 33.97], [8.98, 5.0, 34.04], [1.37, 6.41, 34.03], [8.98, 2.14, 34.04], [9.83, 6.41, 31.65], [7.3, 2.15, 31.66], [9.83, 3.57, 31.65], [7.3, 4.99, 31.65], [8.15, 3.57, 29.34], [0.55, 7.83, 29.32], [8.1, 6.4, 29.24], [0.54, 5.0, 29.28], [1.47, 3.54, 26.89], [9.06, 4.99, 26.95], [1.38, 6.34, 26.99], [9.09, 2.11, 27.02], [8.12, 9.25, 36.36], [0.51, 2.14, 36.44], [8.15, 0.73, 36.42], [0.52, 10.69, 36.44], [1.39, 9.25, 33.97], [8.98, 10.68, 34.04], [1.37, 0.73, 34.03], [8.98, 7.83, 34.04], [9.83, 0.73, 31.65], [7.3, 7.84, 31.66], [9.83, 9.25, 31.65], [7.3, 10.68, 31.65], [8.12, 9.24, 29.35], [0.55, 2.14, 29.3], [8.1, 0.72, 29.22], [0.54, 10.68, 29.28], [1.38, 9.2, 26.89], [8.92, 10.72, 26.99], [1.34, 0.65, 26.91], [9.08, 7.78, 27.09]], "relaxed_positions_A": [[4.17, 6.34, 6.76], [2.98, 5.01, 7.58], [4.89, 10.66, 7.45], [3.86, 0.82, 6.79], [3.68, 9.04, 7.55], [1.1, 8.94, 7.73], [4.1, 3.39, 7.75], [1.58, 3.36, 7.83], [1.57, 0.05, 8.15], [2.76, 1.75, 8.18], [4.93, 7.43, 8.28], [1.62, 6.2, 8.49], [4.12, 10.9, 9.25], [2.41, 9.54, 9.17], [5.24, 3.65, 9.44], [4.08, 5.52, 9.3], [3.9, 2.05, 9.87], [1.35, 1.99, 10.08], [3.73, 8.04, 10.0], [1.19, 8.0, 10.19], [1.83, 4.45, 10.49], [2.45, 6.37, 10.52], [5.1, 0.49, 10.84], [1.76, 10.67, 10.81], [4.41, 3.86, 11.51], [2.59, 2.76, 11.6], [5.04, 8.24, 11.86], [4.31, 10.13, 11.87], [3.78, 6.53, 12.17], [1.25, 6.46, 12.32], [3.78, 1.19, 12.37], [1.25, 1.12, 12.53], [1.8, 8.88, 12.8], [2.52, 10.78, 12.82], [5.04, 4.94, 13.11], [1.83, 3.84, 13.14], [4.36, 8.28, 13.88], [2.51, 7.18, 13.91], [5.05, 1.33, 14.2], [4.34, 3.24, 14.22], [3.78, 11.0, 14.49], [1.25, 10.93, 14.65], [3.78, 5.66, 14.7], [1.25, 5.59, 14.85], [1.8, 1.99, 15.13], [2.52, 3.89, 15.15], [5.04, 9.41, 15.44], [1.83, 8.31, 15.47], [4.36, 1.39, 16.21], [2.51, 0.29, 16.23], [5.05, 5.8, 16.52], [4.34, 7.71, 16.55], [3.78, 4.1, 16.82], [1.25, 4.03, 16.98], [3.78, 10.13, 17.03], [1.25, 10.06, 17.18], [1.8, 6.46, 17.45], [2.52, 8.36, 17.48], [5.04, 2.51, 17.77], [1.83, 1.41, 17.79], [4.36, 5.86, 18.54], [2.51, 4.76, 18.56], [5.05, 10.27, 18.85], [4.34, 0.81, 18.87], [3.78, 8.57, 19.15], [1.25, 8.5, 19.3], [3.78, 3.24, 19.35], [1.25, 3.17, 19.52], [1.77, 10.94, 19.81], [2.51, 1.46, 19.81], [5.09, 6.92, 20.1], [1.82, 5.83, 20.14], [4.31, 10.38, 20.89], [2.55, 9.21, 20.85], [5.0, 3.34, 21.2], [4.31, 5.22, 21.13], [3.76, 1.69, 21.45], [1.22, 1.65, 21.61], [3.84, 7.7, 21.61], [1.31, 7.63, 21.77], [1.56, 4.14, 22.35], [2.62, 5.98, 22.15], [5.03, 0.08, 22.5], [1.66, 10.13, 22.45], [4.15, 3.46, 23.19], [2.41, 2.28, 23.29], [5.19, 7.88, 23.57], [4.2, 9.64, 23.57], [4.07, 6.22, 23.66], [1.53, 6.31, 23.88], [3.73, 0.79, 23.85], [1.22, 0.72, 24.04], [1.4, 8.91, 24.85], [2.51, 10.53, 24.33], [5.27, 4.64, 24.34], [1.66, 3.35, 24.87], [9.23, 6.34, 6.76], [8.04, 5.01, 7.58], [9.96, 10.66, 7.45], [8.92, 0.82, 6.79], [8.74, 9.04, 7.55], [6.16, 8.94, 7.73], [9.16, 3.39, 7.75], [6.65, 3.36, 7.83], [6.63, 0.05, 8.15], [7.82, 1.75, 8.18], [9.99, 7.43, 8.28], [6.68, 6.2, 8.49], [9.18, 10.9, 9.25], [7.47, 9.54, 9.17], [0.18, 3.65, 9.44], [9.14, 5.52, 9.3], [8.96, 2.05, 9.87], [6.41, 1.99, 10.08], [8.79, 8.04, 10.0], [6.25, 8.0, 10.19], [6.89, 4.45, 10.49], [7.51, 6.37, 10.52], [0.04, 0.49, 10.84], [6.82, 10.67, 10.81], [9.47, 3.86, 11.51], [7.65, 2.76, 11.6], [10.1, 8.24, 11.86], [9.37, 10.13, 11.87], [8.84, 6.53, 12.17], [6.31, 6.46, 12.32], [8.84, 1.19, 12.37], [6.31, 1.12, 12.53], [6.87, 8.88, 12.8], [7.58, 10.78, 12.82], [10.1, 4.94, 13.11], [6.89, 3.84, 13.14], [9.42, 8.28, 13.88], [7.57, 7.18, 13.91], [10.11, 1.33, 14.2], [9.4, 3.24, 14.22], [8.84, 11.0, 14.49], [6.31, 10.93, 14.65], [8.84, 5.66, 14.7], [6.31, 5.59, 14.85], [6.87, 1.99, 15.13], [7.58, 3.89, 15.15], [10.1, 9.41, 15.44], [6.89, 8.31, 15.47], [9.42, 1.39, 16.21], [7.57, 0.29, 16.23], [10.11, 5.8, 16.52], [9.4, 7.71, 16.55], [8.84, 4.1, 16.82], [6.31, 4.03, 16.98], [8.84, 10.13, 17.03], [6.31, 10.06, 17.18], [6.87, 6.46, 17.45], [7.58, 8.36, 17.48], [10.1, 2.51, 17.77], [6.89, 1.41, 17.79], [9.42, 5.86, 18.54], [7.57, 4.76, 18.56], [10.11, 10.27, 18.85], [9.4, 0.81, 18.87], [8.84, 8.57, 19.15], [6.31, 8.5, 19.3], [8.84, 3.24, 19.35], [6.32, 3.13, 19.58], [6.82, 10.94, 19.85], [7.59, 1.44, 19.82], [-0.0, 6.96, 20.08], [6.91, 5.82, 20.18], [9.33, 10.38, 20.84], [7.6, 9.2, 20.88], [10.06, 3.37, 21.16], [9.36, 5.26, 21.2], [8.81, 1.74, 21.47], [6.3, 1.63, 21.79], [8.87, 7.7, 21.59], [6.37, 7.54, 21.94], [6.59, 4.18, 22.5], [7.72, 5.97, 22.3], [10.1, 0.12, 22.42], [6.69, 10.1, 22.52], [9.18, 3.54, 23.22], [7.53, 2.28, 23.38], [0.25, 7.95, 23.47], [9.27, 9.65, 23.43], [9.1, 6.38, 23.78], [6.54, 6.24, 24.24], [8.74, 0.72, 23.79], [6.33, 0.6, 24.35], [6.56, 8.72, 25.06], [7.64, 10.38, 24.33], [0.31, 4.76, 24.27], [6.64, 3.14, 25.08], [3.08, 0.73, 36.39], [5.59, 4.97, 36.47], [3.12, 3.57, 36.46], [5.6, 2.16, 36.47], [6.47, 0.73, 34.01], [3.94, 2.15, 34.07], [6.45, 3.56, 34.07], [3.94, 10.66, 34.07], [4.79, 3.57, 31.69], [2.26, 10.67, 31.69], [4.79, 0.72, 31.68], [2.26, 2.15, 31.69], [3.08, 0.76, 29.4], [5.66, 5.03, 29.28], [3.13, 3.58, 29.34], [5.64, 2.18, 29.24], [6.41, 0.9, 26.5], [3.99, 2.21, 27.08], [6.6, 3.73, 26.86], [3.92, 10.69, 27.01], [3.08, 6.41, 36.39], [5.59, 10.66, 36.47], [3.12, 9.25, 36.46], [5.6, 7.84, 36.47], [6.47, 6.41, 34.01], [3.94, 7.84, 34.07], [6.45, 9.25, 34.07], [3.94, 4.98, 34.07], [4.79, 9.25, 31.69], [2.26, 4.99, 31.69], [4.79, 6.41, 31.68], [2.26, 7.83, 31.69], [3.1, 6.41, 29.37], [5.62, 10.73, 29.28], [3.12, 9.26, 29.3], [5.62, 7.86, 29.18], [6.62, 6.65, 26.42], [3.96, 7.82, 26.95], [6.34, 9.41, 26.83], [4.09, 5.03, 27.01], [8.14, 3.57, 36.39], [0.53, 7.81, 36.47], [8.18, 6.41, 36.46], [0.54, 5.0, 36.47], [1.41, 3.57, 34.01], [9.0, 5.0, 34.07], [1.39, 6.41, 34.07], [9.0, 2.14, 34.07], [9.85, 6.41, 31.69], [7.32, 2.15, 31.69], [9.85, 3.57, 31.68], [7.32, 4.99, 31.69], [8.16, 3.56, 29.36], [0.56, 7.83, 29.35], [8.13, 6.4, 29.28], [0.56, 5.01, 29.3], [1.5, 3.52, 26.92], [9.07, 4.97, 26.94], [1.43, 6.34, 27.0], [9.12, 2.11, 27.04], [8.14, 9.25, 36.39], [0.53, 2.13, 36.47], [8.18, 0.73, 36.46], [0.54, 10.69, 36.47], [1.41, 9.25, 34.01], [9.0, 10.68, 34.07], [1.39, 0.72, 34.07], [9.0, 7.82, 34.07], [9.85, 0.73, 31.69], [7.32, 7.83, 31.69], [9.85, 9.25, 31.68], [7.32, 10.67, 31.69], [8.13, 9.23, 29.37], [0.55, 2.14, 29.34], [8.11, 0.72, 29.28], [0.55, 10.68, 29.31], [1.39, 9.18, 26.9], [8.93, 10.7, 26.99], [1.35, 0.64, 26.98], [9.13, 7.77, 27.09]], "largest_force_eV_per_A": 0.045}, "run_times": ["structure search with the learned potential PET-MAD and D3 (272 atoms): 688 s on 16 vCPUs (AMD EPYC).", "r²SCAN+rVV10 potentials and edges of a bulk crystal in our DFT code (12 atoms): 9 s on 16 vCPUs (AMD EPYC).", "HSE06 band edges of a bulk crystal in our DFT code (12 atoms): 15 s on 16 vCPUs (Intel Xeon).", "r²SCAN+rVV10 relaxation of a slab in our DFT code, 3 runs (80 to 272 atoms): 67 to 1,310 s each on 16 vCPUs (AMD EPYC, Intel Xeon).", "r²SCAN+rVV10 single point of a slab in our DFT code, 2 runs (192 to 272 atoms): 133 to 499 s each on 60 vCPUs (AMD EPYC).", "r²SCAN+rVV10 single point of a slab in our DFT code (80 atoms): 67 s on 16 vCPUs (AMD EPYC)."]}